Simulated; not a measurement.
{"formula": "Mg2Rh2In", "space_group": "Immm", "property": "orbital make-up of the electronic states", "method": {"name": "r²SCAN, with Löwdin's projections of the states", "program": "our DFT code", "known_error": "In our tests on 61 crystals, our DFT code and VASP agreed within 0.05 eV on a centre and 1 point on a share nine times in ten, but another choice of orbitals often changes a share by 10 to 60% of itself, and typically moves a centre by 0.1 eV, or by 0.3 for an early metal's d and 0.7 for a metal's p."}, "notes": ["Our DFT code projects the states on free atoms' orbitals, made orthogonal by Löwdin's method, and our own script averages over energy, so counts and shares are approximate.", "A shell's centre is the mean energy of the middle 80% of its filled states, over all its element's atoms, and its marks are the means around their 10% and 90% points. Its count includes its share of the bonds, so a formally empty shell has one too.", "Energies are from the Fermi level, and states are counted down to −12 eV, or −17 for In 5s and In 5p. A shell may have gaps between its marks, so its centre is a mean and needn't be a level. Weight in a distant band can pull a mark far out, and the centre too.", "Densities of states are of both spins, and are converged to about 5%, except beside narrow peaks and in dips. Those at the Fermi level are averaged over about 0.1 eV, so beside a steep edge they take in its tail.", "The rest of the states lies in shells that aren't named, such as most elements' outer s, or in no orbital, as between the atoms. Most metals' empty p shells aren't projected on, so their neighbours' counts and shares take in part of that weight.", "These states are calculated without spin–orbit coupling, which would split In 5p."], "caution": "The crystal's structure or ground state is in some doubt; see the notes after the results.", "structure": {"cell": {"a": 4.147, "b": 5.826, "c": 7.354}, "sites": [["Mg", "4i", 0, 0, 0.3012], ["Rh", "4g", 0, 0.279, 0], ["In", "2b", 0, 0.5, 0.5]], "relaxed_in": "r²SCAN", "starting_structure": "a guess, made by putting other elements into a known structure and scaling its cell"}, "values": {"filled_shells": {"Rh 4d": {"electrons_per_atom": 8.7, "centre_eV": -1.99, "lower_mark_eV": -3.5, "upper_mark_eV": -0.8}, "In 5s": {"electrons_per_atom": 1.3, "centre_eV": -6.01, "lower_mark_eV": -7.5, "upper_mark_eV": -1.8}, "In 5p": {"electrons_per_atom": 2.5, "centre_eV": -3.17, "lower_mark_eV": -4.9, "upper_mark_eV": -1.0}}, "states_at_the_fermi_level_per_eV_per_atom": 0.3, "mean_states_per_eV_per_atom_in_ranges_from_the_fermi_level": {"−1.5 to 0 eV": 1.01, "−0.3 to 0 eV": 0.29, "0 to 0.3 eV": 0.3, "0 to 1.5 eV": 0.33}, "shares_at_the_fermi_level_percent": {"Rh 4d": 47, "In 5p": 19, "In 5s": 5, "the rest": 29}, "states_at_the_fermi_level_per_eV_per_atom_of_its_element": {"Rh 4d": 0.35, "In 5s": 0.076, "In 5p": 0.28}}, "ground_state": {"method": "r²SCAN", "program": "our DFT code", "energy_above_hull_meV_per_atom": 114, "magnetic_order": "none"}, "notes_on_the_results": {"notes": ["Within 1.5 eV of the Fermi level the density of states, per eV and atom and averaged over about 0.1 eV, is highest (1.74) at −1.40 eV. It stays above half of that from −2.93 to −0.48 eV, which reaches beyond those 1.5 eV. Within 1.5 eV of the Fermi level it is lowest (0.28) at −0.15 eV.", "The remaining notes are on the crystal's structure and ground state.", "The crystal's relaxation moved far from the starting structure."]}, "run_times": {"this_property": ["Our DFT code, r²SCAN single point with density of states (5 atoms, 11×11×11 k-mesh, 19×19×19 k-mesh for the density of states): 17 s on 16 vCPUs (AMD EPYC)."]}}